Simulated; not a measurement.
{"series": "Thermal ALD on θ-CuAl₂(001) with Al(CH3)3", "what_changes": "the metal's precursor", "about": "These values are gathered from the members' own records, and the series may have further members that aren't given here. A pair of members is compared in the methods that have both. The methods disagree on it if two put it in opposite orders, each by more than any stated margin, and it's otherwise too close to tell if one is within that margin. Signs are counted likewise. A percentage is null where the mean size is within the margin. Agreement between methods doesn't show that they're right.", "quantities": [{"quantity": "the lowest temperature at which the film grows, limited or not, in K", "methods_and_checks": ["Our own mean-field simulations of thermal ALD on one face of the film, every 25 °C from 50 to 650 °C, with rate constants from plane-wave DFT: rev-vdW-DF2's structures and vibrations, and each functional's single points. Doses are 10 Pa of the precursor for 2 s and 100 Pa of each co-reactant for 10 s. optB88-vdW is close kin to rev-vdW-DF2, and RPBE has no dispersion, which can give a molecule a false barrier to landing. The model has only the film's own surface and buries free carbon only where a quantity says so, so it can miss the decomposition that ends a real window. It assumes that by-products never return, so that an uphill cycle can run, that a dose of Si or B limits itself, and that just one layer of a compound film can react in a cycle, and mixes freely. It also assumes that H and a co-reactant's own species don't crowd the precursor's, though in DFT's layers they do. Many windows rest on that, so a note gives rev-vdW-DF2's value with shared crowding where it differs. Each cycle has its own list of steps, whose choice can change a carbon-bearing precursor's growth hundreds of times, and decide whether there is any. A full layer can jam, since a step's products need their whole size in it, which can give a false lack of growth. Growth can be very sensitive to those sizes: making one residue 7% smaller cut one cycle's a hundredfold, and giving fragments that differ only in H their own sizes, in place of one, moved some onsets by over 200 K, in several functionals alike. Growth counts as the film's where it's near its composition, the precursor doesn't go on depositing with its residues, and no one foreign solid stays favoured, with over one atom a nm² of its foreign elements on the face, through all the doses (in unlimited growth, the precursor's) of the last cycle, or of most of the last ones where they swing. One usually is after some dose, so a real film may be impure. Growth doesn't count as self-limited where a longer dose of the precursor, or of a co-reactant with Al or Zn, was found to raise the deposit steeply, to several layers. All four functionals put every checked deposition from a halide, a carbonyl or RuO4 too far uphill, by about half of its enthalpy's mean size, so a lack of growth, or etching, may be false even where they agree. This model missed our pass mark against published processes (70% of each outcome right, and temperatures within 50 K, better than guessing their median and 75% in order). So did an earlier version, whose cases guided its changes. It ran at its own doses, on flat faces, and is fitted to no case, but wasn't built blind to any. Growth counted, self-limited or not, at any temperature that the paper tried, unless one foreign solid stayed favoured. The figures are rev-vdW-DF2's. Its new cases are too few for a pass. Of 6 processes that grew the metal, it grew it in 3, but all of those are just old cases with one more dose. In 6 that grew an oxide or a nitride, it grew no metal, but nothing else either. For 7 precursors, its temperatures of decomposition were a mean 219 K from the published ones (42% of the absolute temperature; +162 K with its sign), or 120 K (23%; +40 K) if their carbon can become graphite, against 85 K for guessing their median. Many of the published ones are only upper bounds, and one is disputed. On the old cases, which are no test of the changes, it grew the metal in 19 of the 24 that did (RPBE in 4, and rev-vdW-DF2 in 2 if every adsorbate crowds every other), and wrongly in 3 of the 11 that didn't. It was off by 78 K (16%; +58 K) in 18 lowest reported temperatures of growth, against 47 K for guessing, and by 267 K (50%; +255 K) in 8 of decomposition, or 126 K (24%; +37 K) with graphite, against 86 K. Temperatures outside 50 to 650 °C count as those ends, and without graphite 9 of the 15 precursors didn't decompose below 650 °C. Most of the processes that grew the metal burn the ligands of Ru, Rh or Ir, and none confirms the model's growth from a chloride, or of a silicide or an aluminide. The model also missed our pass mark on published processes for Co, Cu, Ni, Pt, W and four nitrides, with no silicide or aluminide among them. They were listed beforehand, but the model was then changed after runs on closely related cycles, and a few weren't calculated. In rev-vdW-DF2 it grew the metal in 13 of 15 that did (7 if every adsorbate crowds every other, and 4 in RPBE), though two of those were only a Cu precursor's own decomposition. The count stayed at 13 until more of nitrogen's steps were added, which made it 14, but that came after these results had been seen, so the gain is no test. It grew the metal in just 2 of 12 more that had been set aside as poorer tests. It grew a conducting nitride in 2 of 10 that did, and only from 450 °C. Of 28 that gave an oxide, another nitride or nothing, it wrongly grew the conductor in 11 (4 with that crowding), and nothing in 14. With O₂ or O₃ as the only co-reactant, all 12 processes of Co, Cu, Ni and W really gave oxides, but it gave the metal in 7. It was off by a mean 122 K (23% of the absolute temperature; +89 K with its sign) in 11 lowest reported temperatures of growth, most of all on the nitrides, against 79 K for guessing their median. In 11 temperatures of decomposition, many only bounds and none on Cu or Ni, it was off by 264 K (51%; +264 K), or 135 K (26%; +84 K) with graphite, against 66 K. Those figures count as 650 °C the 2 that didn't grow below that, and the 7 that didn't decompose (1 with graphite)."], "members": [{"member": "Cu(P(CH3)3)(acac)", "note": "None up to 923 K in rev-vdW-DF2, r²SCAN+rVV10, optB88-vdW and RPBE. As the precursor lands, a ligand already lets go of much of its hold on the metal, so its binding includes that, and its first barriers aren't those of the whole molecule. Whether a search finds such a form is partly chance, and can make similar precursors' binding differ by over 2 eV. The precursor's carbon has no sink in the model's main runs, so any that stays shuts the face, and limits the growth by assumption. A lack of deposition by the precursor alone, or a window's upper end, is therefore no sign that it's stable. In the other limit, if its carbon can also become graphite with no barrier, which may be too easy, the precursor alone still stops up to 650 °C in rev-vdW-DF2. Other residues, or fragments that don't reach bare C, can still shut the face, so that is no sign of stability either. Near or below the simulated amounts of O*, DFT's layers rebuild the face or react, so their saturation is unsure, and a real face may go on reacting."}, {"member": "Cu(P(CH3)3)Cp", "note": "None up to 923 K in rev-vdW-DF2, r²SCAN+rVV10, optB88-vdW and RPBE. The cycles already deposit from 673 K in rev-vdW-DF2 (solid C), 698 K in optB88-vdW (solid C) and 673 K in RPBE (solid C), and only the favouring of that solid keeps this from counting. How much of it would form wasn't calculated. As the precursor lands, a ligand already lets go of much of its hold on the metal, so its binding includes that, and its first barriers aren't those of the whole molecule. Whether a search finds such a form is partly chance, and can make similar precursors' binding differ by over 2 eV. The precursor's carbon has no sink in the model's main runs, so any that stays shuts the face, and limits the growth by assumption. A lack of deposition by the precursor alone, or a window's upper end, is therefore no sign that it's stable. In the other limit, if its carbon can also become graphite with no barrier, which may be too easy, the precursor alone first goes on depositing at 325 °C in rev-vdW-DF2. Only bare C atoms and chains become graphite, so any other fragments can jam the face, and delay that by over 100 K. At 400 °C in optB88-vdW the cycles don't settle, but swing, and their mean is given. Such swings need the model's uniform layer, and may not be real. Near or below the simulated amounts of Cu* and CH3*, DFT's layers rebuild the face or react, so their saturation is unsure, and a real face may go on reacting."}, {"member": "Cu(acac)2", "note": "None up to 923 K in rev-vdW-DF2, r²SCAN+rVV10, optB88-vdW and RPBE. As the precursor lands, a ligand already lets go of much of its hold on the metal, so its binding includes that, and its first barriers aren't those of the whole molecule. Whether a search finds such a form is partly chance, and can make similar precursors' binding differ by over 2 eV. The precursor's carbon has no sink in the model's main runs, so any that stays shuts the face, and limits the growth by assumption. A lack of deposition by the precursor alone, or a window's upper end, is therefore no sign that it's stable. In the other limit, if its carbon can also become graphite with no barrier, which may be too easy, the precursor alone still stops up to 650 °C in rev-vdW-DF2. Other residues, or fragments that don't reach bare C, can still shut the face, so that is no sign of stability either. Near or below the simulated amounts of O*, DFT's layers rebuild the face or react, so their saturation is unsure, and a real face may go on reacting."}, {"member": "Cu(dmap)2", "note": "None up to 923 K in rev-vdW-DF2, r²SCAN+rVV10, optB88-vdW and RPBE. The cycles already deposit from 673 K in rev-vdW-DF2 (solid Al2O3), and only the favouring of that solid keeps this from counting. How much of it would form wasn't calculated. As the precursor lands, a ligand already lets go of much of its hold on the metal, so its binding includes that, and its first barriers aren't those of the whole molecule. Whether a search finds such a form is partly chance, and can make similar precursors' binding differ by over 2 eV. The precursor's carbon has no sink in the model's main runs, so any that stays shuts the face, and limits the growth by assumption. A lack of deposition by the precursor alone, or a window's upper end, is therefore no sign that it's stable. In the other limit, if its carbon can also become graphite with no barrier, which may be too easy, the precursor alone still stops up to 650 °C in rev-vdW-DF2. Other residues, or fragments that don't reach bare C, can still shut the face, so that is no sign of stability either. Near or below the simulated amounts of Cu*, dmap* and O*, DFT's layers rebuild the face or react, so their saturation is unsure, and a real face may go on reacting."}, {"member": "Cu(hfac)(cod)", "note": "None up to 923 K in rev-vdW-DF2, r²SCAN+rVV10, optB88-vdW and RPBE. As the precursor lands, a ligand already lets go of much of its hold on the metal, so its binding includes that, and its first barriers aren't those of the whole molecule. Whether a search finds such a form is partly chance, and can make similar precursors' binding differ by over 2 eV. The precursor's carbon has no sink in the model's main runs, so any that stays shuts the face, and limits the growth by assumption. A lack of deposition by the precursor alone, or a window's upper end, is therefore no sign that it's stable. In the other limit, if its carbon can also become graphite with no barrier, which may be too easy, the precursor alone still stops up to 650 °C in rev-vdW-DF2. Other residues, or fragments that don't reach bare C, can still shut the face, so that is no sign of stability either. Near or below the simulated amounts of F*, DFT's layers rebuild the face or react, so their saturation is unsure, and a real face may go on reacting."}, {"member": "Cu(hfac)(vtms)", "note": "None up to 923 K in rev-vdW-DF2, r²SCAN+rVV10, optB88-vdW and RPBE. The precursor's carbon has no sink in the model's main runs, so any that stays shuts the face, and limits the growth by assumption. A lack of deposition by the precursor alone, or a window's upper end, is therefore no sign that it's stable. In the other limit, if its carbon can also become graphite with no barrier, which may be too easy, the precursor alone still stops up to 650 °C in rev-vdW-DF2. Other residues, or fragments that don't reach bare C, can still shut the face, so that is no sign of stability either. Near or below the simulated amounts of F*, DFT's layers rebuild the face or react, so their saturation is unsure, and a real face may go on reacting."}, {"member": "Cu(hfac)2", "note": "None up to 923 K in rev-vdW-DF2, r²SCAN+rVV10, optB88-vdW and RPBE. As the precursor lands, a ligand already lets go of much of its hold on the metal, so its binding includes that, and its first barriers aren't those of the whole molecule. Whether a search finds such a form is partly chance, and can make similar precursors' binding differ by over 2 eV. The precursor's carbon has no sink in the model's main runs, so any that stays shuts the face, and limits the growth by assumption. A lack of deposition by the precursor alone, or a window's upper end, is therefore no sign that it's stable. In the other limit, if its carbon can also become graphite with no barrier, which may be too easy, the precursor alone still stops up to 650 °C in rev-vdW-DF2. Other residues, or fragments that don't reach bare C, can still shut the face, so that is no sign of stability either. Near or below the simulated amounts of F*, DFT's layers rebuild the face or react, so their saturation is unsure, and a real face may go on reacting."}, {"member": "[Cu(Me-amd)]2", "note": "None up to 923 K in rev-vdW-DF2, r²SCAN+rVV10, optB88-vdW and RPBE. The cycles already deposit from 923 K in RPBE (solid AlN), and only the favouring of that solid keeps this from counting. How much of it would form wasn't calculated. Any metal from the precursor by itself grows at this compound face's rates, though it would soon cover the face, so such growth may be false. As the precursor lands, a ligand already lets go of much of its hold on the metal, so its binding includes that, and its first barriers aren't those of the whole molecule. Whether a search finds such a form is partly chance, and can make similar precursors' binding differ by over 2 eV. The precursor's carbon has no sink in the model's main runs, so any that stays shuts the face, and limits the growth by assumption. A lack of deposition by the precursor alone, or a window's upper end, is therefore no sign that it's stable. In the other limit, if its carbon can also become graphite with no barrier, which may be too easy, the precursor alone first goes on depositing at 625 °C in rev-vdW-DF2. Only bare C atoms and chains become graphite, so any other fragments can jam the face, and delay that by over 100 K. Near or below the simulated amounts of Cu* and N*, DFT's layers rebuild the face or react, so their saturation is unsure, and a real face may go on reacting."}, {"member": "[Cu(iPr-amd)]2", "note": "None up to 923 K in rev-vdW-DF2, r²SCAN+rVV10, optB88-vdW and RPBE. As the precursor lands, a ligand already lets go of much of its hold on the metal, so its binding includes that, and its first barriers aren't those of the whole molecule. Whether a search finds such a form is partly chance, and can make similar precursors' binding differ by over 2 eV. The precursor's carbon has no sink in the model's main runs, so any that stays shuts the face, and limits the growth by assumption. A lack of deposition by the precursor alone, or a window's upper end, is therefore no sign that it's stable. In the other limit, if its carbon can also become graphite with no barrier, which may be too easy, the precursor alone still stops up to 650 °C in rev-vdW-DF2. Other residues, or fragments that don't reach bare C, can still shut the face, so that is no sign of stability either. Near or below the simulated amounts of N*, DFT's layers rebuild the face or react, so their saturation is unsure, and a real face may go on reacting."}, {"member": "[CuCl]3", "note": "None up to 923 K in rev-vdW-DF2, optB88-vdW and RPBE. The cycles already deposit from 723 K in rev-vdW-DF2 (solid C) and 723 K in optB88-vdW (solid C), and only the favouring of that solid keeps this from counting. How much of it would form wasn't calculated. For this halide the functionals may err downhill. rev-vdW-DF2's enthalpy of 1/4 [CuCl]4(g) → Cu(s) + 1/2 Cl2(g) at 25 °C is 0.72 eV, 28% under ωB97M-V's 1.00 (which uses the metal's measured sublimation), and optB88-vdW's is near it. So their growth, above all by the precursor alone, may be false or begin too cold. Any metal from the precursor by itself grows at this compound face's rates, though it would soon cover the face, so such growth may be false. In rev-vdW-DF2 CuCl's dose is over 10,000 times its vapour pressure at 50 °C, so it would probably just condense there. The model doesn't let it, so any growth there may be false. In rev-vdW-DF2 at 300 to 400 °C a dose converts or removes nearly all of the main solid in the one layer within reach, so with a deeper reach it might go on. Near or below the simulated amounts of Cu*, CH3*, CH* and Cl*, DFT's layers rebuild the face or react, so their saturation is unsure, and a real face may go on reacting.", "r²SCAN+rVV10": 673.0}, {"member": "[CuI]3", "note": "None up to 923 K in rev-vdW-DF2, optB88-vdW and RPBE. For this halide the functionals may err downhill. rev-vdW-DF2's enthalpy of 1/4 [CuI]4(g) → Cu(s) + 1/2 I2(g) at 25 °C is 0.16 eV, 62% under ωB97M-V's 0.42 (which uses the metal's measured sublimation), and optB88-vdW's is near it. So their growth, above all by the precursor alone, may be false or begin too cold. Any metal from the precursor by itself grows at this compound face's rates, though it would soon cover the face, so such growth may be false. In rev-vdW-DF2 CuI's dose is over 10,000 times its vapour pressure at 50 to 175 °C, so it would probably just condense there. The model doesn't let it, so any growth there may be false. Growth counts as self-limited at 225 to 300 °C in r²SCAN+rVV10, though it's unlimited at a lower temperature. Only thresholds tell the two apart, so it may still rise in step with the dose. Near or below the simulated amounts of Cu*, CH3* and CH*, DFT's layers rebuild the face or react, so their saturation is unsure, and a real face may go on reacting.", "r²SCAN+rVV10": 698.0}]}, {"quantity": "the lowest temperature at which the precursor by itself goes on depositing its metal, or a carbide, nitride, oxide or phosphide of it, in K", "methods_and_checks": ["Our own mean-field simulations of thermal ALD on one face of the film, every 25 °C from 50 to 650 °C, with rate constants from plane-wave DFT: rev-vdW-DF2's structures and vibrations, and each functional's single points. Doses are 10 Pa of the precursor for 2 s and 100 Pa of each co-reactant for 10 s. optB88-vdW is close kin to rev-vdW-DF2, and RPBE has no dispersion, which can give a molecule a false barrier to landing. The model has only the film's own surface and buries free carbon only where a quantity says so, so it can miss the decomposition that ends a real window. It assumes that by-products never return, so that an uphill cycle can run, that a dose of Si or B limits itself, and that just one layer of a compound film can react in a cycle, and mixes freely. It also assumes that H and a co-reactant's own species don't crowd the precursor's, though in DFT's layers they do. Many windows rest on that, so a note gives rev-vdW-DF2's value with shared crowding where it differs. Each cycle has its own list of steps, whose choice can change a carbon-bearing precursor's growth hundreds of times, and decide whether there is any. A full layer can jam, since a step's products need their whole size in it, which can give a false lack of growth. Growth can be very sensitive to those sizes: making one residue 7% smaller cut one cycle's a hundredfold, and giving fragments that differ only in H their own sizes, in place of one, moved some onsets by over 200 K, in several functionals alike. Growth counts as the film's where it's near its composition, the precursor doesn't go on depositing with its residues, and no one foreign solid stays favoured, with over one atom a nm² of its foreign elements on the face, through all the doses (in unlimited growth, the precursor's) of the last cycle, or of most of the last ones where they swing. One usually is after some dose, so a real film may be impure. Growth doesn't count as self-limited where a longer dose of the precursor, or of a co-reactant with Al or Zn, was found to raise the deposit steeply, to several layers. All four functionals put every checked deposition from a halide, a carbonyl or RuO4 too far uphill, by about half of its enthalpy's mean size, so a lack of growth, or etching, may be false even where they agree. This model missed our pass mark against published processes (70% of each outcome right, and temperatures within 50 K, better than guessing their median and 75% in order). So did an earlier version, whose cases guided its changes. It ran at its own doses, on flat faces, and is fitted to no case, but wasn't built blind to any. Growth counted, self-limited or not, at any temperature that the paper tried, unless one foreign solid stayed favoured. The figures are rev-vdW-DF2's. Its new cases are too few for a pass. Of 6 processes that grew the metal, it grew it in 3, but all of those are just old cases with one more dose. In 6 that grew an oxide or a nitride, it grew no metal, but nothing else either. For 7 precursors, its temperatures of decomposition were a mean 219 K from the published ones (42% of the absolute temperature; +162 K with its sign), or 120 K (23%; +40 K) if their carbon can become graphite, against 85 K for guessing their median. Many of the published ones are only upper bounds, and one is disputed. On the old cases, which are no test of the changes, it grew the metal in 19 of the 24 that did (RPBE in 4, and rev-vdW-DF2 in 2 if every adsorbate crowds every other), and wrongly in 3 of the 11 that didn't. It was off by 78 K (16%; +58 K) in 18 lowest reported temperatures of growth, against 47 K for guessing, and by 267 K (50%; +255 K) in 8 of decomposition, or 126 K (24%; +37 K) with graphite, against 86 K. Temperatures outside 50 to 650 °C count as those ends, and without graphite 9 of the 15 precursors didn't decompose below 650 °C. Most of the processes that grew the metal burn the ligands of Ru, Rh or Ir, and none confirms the model's growth from a chloride, or of a silicide or an aluminide. The model also missed our pass mark on published processes for Co, Cu, Ni, Pt, W and four nitrides, with no silicide or aluminide among them. They were listed beforehand, but the model was then changed after runs on closely related cycles, and a few weren't calculated. In rev-vdW-DF2 it grew the metal in 13 of 15 that did (7 if every adsorbate crowds every other, and 4 in RPBE), though two of those were only a Cu precursor's own decomposition. The count stayed at 13 until more of nitrogen's steps were added, which made it 14, but that came after these results had been seen, so the gain is no test. It grew the metal in just 2 of 12 more that had been set aside as poorer tests. It grew a conducting nitride in 2 of 10 that did, and only from 450 °C. Of 28 that gave an oxide, another nitride or nothing, it wrongly grew the conductor in 11 (4 with that crowding), and nothing in 14. With O₂ or O₃ as the only co-reactant, all 12 processes of Co, Cu, Ni and W really gave oxides, but it gave the metal in 7. It was off by a mean 122 K (23% of the absolute temperature; +89 K with its sign) in 11 lowest reported temperatures of growth, most of all on the nitrides, against 79 K for guessing their median. In 11 temperatures of decomposition, many only bounds and none on Cu or Ni, it was off by 264 K (51%; +264 K), or 135 K (26%; +84 K) with graphite, against 66 K. Those figures count as 650 °C the 2 that didn't grow below that, and the 7 that didn't decompose (1 with graphite)."], "members": [{"member": "Cu(P(CH3)3)(acac)", "note": "No temperature can be given in rev-vdW-DF2, r²SCAN+rVV10, optB88-vdW and RPBE. As the precursor lands, a ligand already lets go of much of its hold on the metal, so its binding includes that, and its first barriers aren't those of the whole molecule. Whether a search finds such a form is partly chance, and can make similar precursors' binding differ by over 2 eV. The precursor's carbon has no sink in the model's main runs, so any that stays shuts the face, and limits the growth by assumption. A lack of deposition by the precursor alone, or a window's upper end, is therefore no sign that it's stable. In the other limit, if its carbon can also become graphite with no barrier, which may be too easy, the precursor alone still stops up to 650 °C in rev-vdW-DF2. Other residues, or fragments that don't reach bare C, can still shut the face, so that is no sign of stability either. Near or below the simulated amounts of O*, DFT's layers rebuild the face or react, so their saturation is unsure, and a real face may go on reacting."}, {"member": "Cu(P(CH3)3)Cp", "note": "No temperature can be given in rev-vdW-DF2, r²SCAN+rVV10, optB88-vdW and RPBE. As the precursor lands, a ligand already lets go of much of its hold on the metal, so its binding includes that, and its first barriers aren't those of the whole molecule. Whether a search finds such a form is partly chance, and can make similar precursors' binding differ by over 2 eV. The precursor's carbon has no sink in the model's main runs, so any that stays shuts the face, and limits the growth by assumption. A lack of deposition by the precursor alone, or a window's upper end, is therefore no sign that it's stable. In the other limit, if its carbon can also become graphite with no barrier, which may be too easy, the precursor alone first goes on depositing at 325 °C in rev-vdW-DF2. Only bare C atoms and chains become graphite, so any other fragments can jam the face, and delay that by over 100 K. Near or below the simulated amounts of Cu* and CH3*, DFT's layers rebuild the face or react, so their saturation is unsure, and a real face may go on reacting."}, {"member": "Cu(acac)2", "note": "No temperature can be given in rev-vdW-DF2, r²SCAN+rVV10, optB88-vdW and RPBE. As the precursor lands, a ligand already lets go of much of its hold on the metal, so its binding includes that, and its first barriers aren't those of the whole molecule. Whether a search finds such a form is partly chance, and can make similar precursors' binding differ by over 2 eV. The precursor's carbon has no sink in the model's main runs, so any that stays shuts the face, and limits the growth by assumption. A lack of deposition by the precursor alone, or a window's upper end, is therefore no sign that it's stable. In the other limit, if its carbon can also become graphite with no barrier, which may be too easy, the precursor alone still stops up to 650 °C in rev-vdW-DF2. Other residues, or fragments that don't reach bare C, can still shut the face, so that is no sign of stability either. Near or below the simulated amounts of O*, DFT's layers rebuild the face or react, so their saturation is unsure, and a real face may go on reacting."}, {"member": "Cu(dmap)2", "note": "No temperature can be given in rev-vdW-DF2, r²SCAN+rVV10, optB88-vdW and RPBE. As the precursor lands, a ligand already lets go of much of its hold on the metal, so its binding includes that, and its first barriers aren't those of the whole molecule. Whether a search finds such a form is partly chance, and can make similar precursors' binding differ by over 2 eV. The precursor's carbon has no sink in the model's main runs, so any that stays shuts the face, and limits the growth by assumption. A lack of deposition by the precursor alone, or a window's upper end, is therefore no sign that it's stable. In the other limit, if its carbon can also become graphite with no barrier, which may be too easy, the precursor alone still stops up to 650 °C in rev-vdW-DF2. Other residues, or fragments that don't reach bare C, can still shut the face, so that is no sign of stability either. Near or below the simulated amounts of Cu*, dmap* and O*, DFT's layers rebuild the face or react, so their saturation is unsure, and a real face may go on reacting."}, {"member": "Cu(hfac)(cod)", "note": "No temperature can be given in rev-vdW-DF2, r²SCAN+rVV10, optB88-vdW and RPBE. As the precursor lands, a ligand already lets go of much of its hold on the metal, so its binding includes that, and its first barriers aren't those of the whole molecule. Whether a search finds such a form is partly chance, and can make similar precursors' binding differ by over 2 eV. The precursor's carbon has no sink in the model's main runs, so any that stays shuts the face, and limits the growth by assumption. A lack of deposition by the precursor alone, or a window's upper end, is therefore no sign that it's stable. In the other limit, if its carbon can also become graphite with no barrier, which may be too easy, the precursor alone still stops up to 650 °C in rev-vdW-DF2. Other residues, or fragments that don't reach bare C, can still shut the face, so that is no sign of stability either. Near or below the simulated amounts of F*, DFT's layers rebuild the face or react, so their saturation is unsure, and a real face may go on reacting."}, {"member": "Cu(hfac)(vtms)", "note": "No temperature can be given in rev-vdW-DF2, r²SCAN+rVV10, optB88-vdW and RPBE. The precursor's carbon has no sink in the model's main runs, so any that stays shuts the face, and limits the growth by assumption. A lack of deposition by the precursor alone, or a window's upper end, is therefore no sign that it's stable. In the other limit, if its carbon can also become graphite with no barrier, which may be too easy, the precursor alone still stops up to 650 °C in rev-vdW-DF2. Other residues, or fragments that don't reach bare C, can still shut the face, so that is no sign of stability either. Near or below the simulated amounts of F*, DFT's layers rebuild the face or react, so their saturation is unsure, and a real face may go on reacting."}, {"member": "Cu(hfac)2", "note": "No temperature can be given in rev-vdW-DF2, r²SCAN+rVV10, optB88-vdW and RPBE. As the precursor lands, a ligand already lets go of much of its hold on the metal, so its binding includes that, and its first barriers aren't those of the whole molecule. Whether a search finds such a form is partly chance, and can make similar precursors' binding differ by over 2 eV. The precursor's carbon has no sink in the model's main runs, so any that stays shuts the face, and limits the growth by assumption. A lack of deposition by the precursor alone, or a window's upper end, is therefore no sign that it's stable. In the other limit, if its carbon can also become graphite with no barrier, which may be too easy, the precursor alone still stops up to 650 °C in rev-vdW-DF2. Other residues, or fragments that don't reach bare C, can still shut the face, so that is no sign of stability either. Near or below the simulated amounts of F*, DFT's layers rebuild the face or react, so their saturation is unsure, and a real face may go on reacting."}, {"member": "[Cu(Me-amd)]2", "note": "No temperature can be given in RPBE. With shared crowding, none. Any metal from the precursor by itself grows at this compound face's rates, though it would soon cover the face, so such growth may be false. As the precursor lands, a ligand already lets go of much of its hold on the metal, so its binding includes that, and its first barriers aren't those of the whole molecule. Whether a search finds such a form is partly chance, and can make similar precursors' binding differ by over 2 eV. The precursor's carbon has no sink in the model's main runs, so any that stays shuts the face, and limits the growth by assumption. A lack of deposition by the precursor alone, or a window's upper end, is therefore no sign that it's stable. In the other limit, if its carbon can also become graphite with no barrier, which may be too easy, the precursor alone first goes on depositing at 625 °C in rev-vdW-DF2. Only bare C atoms and chains become graphite, so any other fragments can jam the face, and delay that by over 100 K. Near or below the simulated amounts of Cu* and N*, DFT's layers rebuild the face or react, so their saturation is unsure, and a real face may go on reacting.", "rev-vdW-DF2": 848.0, "r²SCAN+rVV10": 923.0, "optB88-vdW": 873.0}, {"member": "[Cu(iPr-amd)]2", "note": "No temperature can be given in rev-vdW-DF2, r²SCAN+rVV10, optB88-vdW and RPBE. As the precursor lands, a ligand already lets go of much of its hold on the metal, so its binding includes that, and its first barriers aren't those of the whole molecule. Whether a search finds such a form is partly chance, and can make similar precursors' binding differ by over 2 eV. The precursor's carbon has no sink in the model's main runs, so any that stays shuts the face, and limits the growth by assumption. A lack of deposition by the precursor alone, or a window's upper end, is therefore no sign that it's stable. In the other limit, if its carbon can also become graphite with no barrier, which may be too easy, the precursor alone still stops up to 650 °C in rev-vdW-DF2. Other residues, or fragments that don't reach bare C, can still shut the face, so that is no sign of stability either. Near or below the simulated amounts of N*, DFT's layers rebuild the face or react, so their saturation is unsure, and a real face may go on reacting."}, {"member": "[CuCl]3", "note": "None up to 923 K in RPBE. For this halide the functionals may err downhill. rev-vdW-DF2's enthalpy of 1/4 [CuCl]4(g) → Cu(s) + 1/2 Cl2(g) at 25 °C is 0.72 eV, 28% under ωB97M-V's 1.00 (which uses the metal's measured sublimation), and optB88-vdW's is near it. So their growth, above all by the precursor alone, may be false or begin too cold. Any metal from the precursor by itself grows at this compound face's rates, though it would soon cover the face, so such growth may be false. In rev-vdW-DF2 CuCl's dose is over 10,000 times its vapour pressure at 50 °C, so it would probably just condense there. The model doesn't let it, so any growth there may be false. Near or below the simulated amounts of Cu* and Cl*, DFT's layers rebuild the face or react, so their saturation is unsure, and a real face may go on reacting.", "rev-vdW-DF2": 748.0, "r²SCAN+rVV10": 798.0, "optB88-vdW": 798.0}, {"member": "[CuI]3", "note": "For this halide the functionals may err downhill. rev-vdW-DF2's enthalpy of 1/4 [CuI]4(g) → Cu(s) + 1/2 I2(g) at 25 °C is 0.16 eV, 62% under ωB97M-V's 0.42 (which uses the metal's measured sublimation), and optB88-vdW's is near it. So their growth, above all by the precursor alone, may be false or begin too cold. Any metal from the precursor by itself grows at this compound face's rates, though it would soon cover the face, so such growth may be false. In rev-vdW-DF2 CuI's dose is over 10,000 times its vapour pressure at 50 to 175 °C, so it would probably just condense there. The model doesn't let it, so any growth there may be false. Near or below the simulated amounts of Cu*, DFT's layers rebuild the face or react, so their saturation is unsure, and a real face may go on reacting.", "rev-vdW-DF2": 398.0, "r²SCAN+rVV10": 498.0, "optB88-vdW": 398.0, "RPBE": 498.0}], "agreement": {"margin": 25.0, "all methods but RPBE": {"on_each_member's_sign": {"agree": 3, "disagree": 0}, "on_each_pair's_order": {"agree": 3, "disagree": 0}}, "all methods": {"on_each_member's_sign": {"agree": 3, "disagree": 0}, "on_each_pair's_order": {"agree": 3, "disagree": 0}}, "r²SCAN+rVV10 against rev-vdW-DF2": {"on_each_member's_sign": {"agree": 3, "disagree": 0}, "on_each_pair's_order": {"agree": 3, "disagree": 0}, "mean_difference": 75.0, "mean_absolute_difference_as_percent_of_the_mean_size": 11.3, "mean_absolute_difference_in_changes_between_members_as_percent_of_their_mean_size": 11.1}, "optB88-vdW against rev-vdW-DF2": {"on_each_member's_sign": {"agree": 3, "disagree": 0}, "on_each_pair's_order": {"agree": 3, "disagree": 0}, "mean_difference": 25.0, "mean_absolute_difference_as_percent_of_the_mean_size": 3.8, "mean_absolute_difference_in_changes_between_members_as_percent_of_their_mean_size": 11.1}}}, {"quantity": "the lowest temperature at which one dose of the precursor by itself leaves a C atom a nm² in broken ligands, in K", "methods_and_checks": ["Our own mean-field simulations of thermal ALD on one face of the film, every 25 °C from 50 to 650 °C, with rate constants from plane-wave DFT: rev-vdW-DF2's structures and vibrations, and each functional's single points. Doses are 10 Pa of the precursor for 2 s and 100 Pa of each co-reactant for 10 s. optB88-vdW is close kin to rev-vdW-DF2, and RPBE has no dispersion, which can give a molecule a false barrier to landing. The model has only the film's own surface and buries free carbon only where a quantity says so, so it can miss the decomposition that ends a real window. It assumes that by-products never return, so that an uphill cycle can run, that a dose of Si or B limits itself, and that just one layer of a compound film can react in a cycle, and mixes freely. It also assumes that H and a co-reactant's own species don't crowd the precursor's, though in DFT's layers they do. Many windows rest on that, so a note gives rev-vdW-DF2's value with shared crowding where it differs. Each cycle has its own list of steps, whose choice can change a carbon-bearing precursor's growth hundreds of times, and decide whether there is any. A full layer can jam, since a step's products need their whole size in it, which can give a false lack of growth. Growth can be very sensitive to those sizes: making one residue 7% smaller cut one cycle's a hundredfold, and giving fragments that differ only in H their own sizes, in place of one, moved some onsets by over 200 K, in several functionals alike. Growth counts as the film's where it's near its composition, the precursor doesn't go on depositing with its residues, and no one foreign solid stays favoured, with over one atom a nm² of its foreign elements on the face, through all the doses (in unlimited growth, the precursor's) of the last cycle, or of most of the last ones where they swing. One usually is after some dose, so a real film may be impure. Growth doesn't count as self-limited where a longer dose of the precursor, or of a co-reactant with Al or Zn, was found to raise the deposit steeply, to several layers. All four functionals put every checked deposition from a halide, a carbonyl or RuO4 too far uphill, by about half of its enthalpy's mean size, so a lack of growth, or etching, may be false even where they agree. This model missed our pass mark against published processes (70% of each outcome right, and temperatures within 50 K, better than guessing their median and 75% in order). So did an earlier version, whose cases guided its changes. It ran at its own doses, on flat faces, and is fitted to no case, but wasn't built blind to any. Growth counted, self-limited or not, at any temperature that the paper tried, unless one foreign solid stayed favoured. The figures are rev-vdW-DF2's. Its new cases are too few for a pass. Of 6 processes that grew the metal, it grew it in 3, but all of those are just old cases with one more dose. In 6 that grew an oxide or a nitride, it grew no metal, but nothing else either. For 7 precursors, its temperatures of decomposition were a mean 219 K from the published ones (42% of the absolute temperature; +162 K with its sign), or 120 K (23%; +40 K) if their carbon can become graphite, against 85 K for guessing their median. Many of the published ones are only upper bounds, and one is disputed. On the old cases, which are no test of the changes, it grew the metal in 19 of the 24 that did (RPBE in 4, and rev-vdW-DF2 in 2 if every adsorbate crowds every other), and wrongly in 3 of the 11 that didn't. It was off by 78 K (16%; +58 K) in 18 lowest reported temperatures of growth, against 47 K for guessing, and by 267 K (50%; +255 K) in 8 of decomposition, or 126 K (24%; +37 K) with graphite, against 86 K. Temperatures outside 50 to 650 °C count as those ends, and without graphite 9 of the 15 precursors didn't decompose below 650 °C. Most of the processes that grew the metal burn the ligands of Ru, Rh or Ir, and none confirms the model's growth from a chloride, or of a silicide or an aluminide. The model also missed our pass mark on published processes for Co, Cu, Ni, Pt, W and four nitrides, with no silicide or aluminide among them. They were listed beforehand, but the model was then changed after runs on closely related cycles, and a few weren't calculated. In rev-vdW-DF2 it grew the metal in 13 of 15 that did (7 if every adsorbate crowds every other, and 4 in RPBE), though two of those were only a Cu precursor's own decomposition. The count stayed at 13 until more of nitrogen's steps were added, which made it 14, but that came after these results had been seen, so the gain is no test. It grew the metal in just 2 of 12 more that had been set aside as poorer tests. It grew a conducting nitride in 2 of 10 that did, and only from 450 °C. Of 28 that gave an oxide, another nitride or nothing, it wrongly grew the conductor in 11 (4 with that crowding), and nothing in 14. With O₂ or O₃ as the only co-reactant, all 12 processes of Co, Cu, Ni and W really gave oxides, but it gave the metal in 7. It was off by a mean 122 K (23% of the absolute temperature; +89 K with its sign) in 11 lowest reported temperatures of growth, most of all on the nitrides, against 79 K for guessing their median. In 11 temperatures of decomposition, many only bounds and none on Cu or Ni, it was off by 264 K (51%; +264 K), or 135 K (26%; +84 K) with graphite, against 66 K. Those figures count as 650 °C the 2 that didn't grow below that, and the 7 that didn't decompose (1 with graphite)."], "members": [{"member": "Cu(P(CH3)3)(acac)", "note": "Perhaps lower in rev-vdW-DF2, r²SCAN+rVV10, optB88-vdW and RPBE. As the precursor lands, a ligand already lets go of much of its hold on the metal, so its binding includes that, and its first barriers aren't those of the whole molecule. Whether a search finds such a form is partly chance, and can make similar precursors' binding differ by over 2 eV. The precursor's carbon has no sink in the model's main runs, so any that stays shuts the face, and limits the growth by assumption. A lack of deposition by the precursor alone, or a window's upper end, is therefore no sign that it's stable. In the other limit, if its carbon can also become graphite with no barrier, which may be too easy, the precursor alone still stops up to 650 °C in rev-vdW-DF2. Other residues, or fragments that don't reach bare C, can still shut the face, so that is no sign of stability either. Near or below the simulated amounts of O*, DFT's layers rebuild the face or react, so their saturation is unsure, and a real face may go on reacting.", "rev-vdW-DF2": 323.0, "r²SCAN+rVV10": 323.0, "optB88-vdW": 323.0, "RPBE": 323.0}, {"member": "Cu(P(CH3)3)Cp", "note": "As the precursor lands, a ligand already lets go of much of its hold on the metal, so its binding includes that, and its first barriers aren't those of the whole molecule. Whether a search finds such a form is partly chance, and can make similar precursors' binding differ by over 2 eV. The precursor's carbon has no sink in the model's main runs, so any that stays shuts the face, and limits the growth by assumption. A lack of deposition by the precursor alone, or a window's upper end, is therefore no sign that it's stable. In the other limit, if its carbon can also become graphite with no barrier, which may be too easy, the precursor alone first goes on depositing at 325 °C in rev-vdW-DF2. Only bare C atoms and chains become graphite, so any other fragments can jam the face, and delay that by over 100 K. Near or below the simulated amounts of Cu* and CH3*, DFT's layers rebuild the face or react, so their saturation is unsure, and a real face may go on reacting.", "rev-vdW-DF2": 448.0, "r²SCAN+rVV10": 398.0, "optB88-vdW": 448.0, "RPBE": 523.0}, {"member": "Cu(acac)2", "note": "Perhaps lower in rev-vdW-DF2, r²SCAN+rVV10, optB88-vdW and RPBE. As the precursor lands, a ligand already lets go of much of its hold on the metal, so its binding includes that, and its first barriers aren't those of the whole molecule. Whether a search finds such a form is partly chance, and can make similar precursors' binding differ by over 2 eV. The precursor's carbon has no sink in the model's main runs, so any that stays shuts the face, and limits the growth by assumption. A lack of deposition by the precursor alone, or a window's upper end, is therefore no sign that it's stable. In the other limit, if its carbon can also become graphite with no barrier, which may be too easy, the precursor alone still stops up to 650 °C in rev-vdW-DF2. Other residues, or fragments that don't reach bare C, can still shut the face, so that is no sign of stability either. Near or below the simulated amounts of O*, DFT's layers rebuild the face or react, so their saturation is unsure, and a real face may go on reacting.", "rev-vdW-DF2": 323.0, "r²SCAN+rVV10": 323.0, "optB88-vdW": 323.0, "RPBE": 323.0}, {"member": "Cu(dmap)2", "note": "Perhaps lower in RPBE. With shared crowding, 398 K. As the precursor lands, a ligand already lets go of much of its hold on the metal, so its binding includes that, and its first barriers aren't those of the whole molecule. Whether a search finds such a form is partly chance, and can make similar precursors' binding differ by over 2 eV. The precursor's carbon has no sink in the model's main runs, so any that stays shuts the face, and limits the growth by assumption. A lack of deposition by the precursor alone, or a window's upper end, is therefore no sign that it's stable. In the other limit, if its carbon can also become graphite with no barrier, which may be too easy, the precursor alone still stops up to 650 °C in rev-vdW-DF2. Other residues, or fragments that don't reach bare C, can still shut the face, so that is no sign of stability either. Near or below the simulated amounts of Cu*, dmap* and O*, DFT's layers rebuild the face or react, so their saturation is unsure, and a real face may go on reacting.", "rev-vdW-DF2": 423.0, "r²SCAN+rVV10": 423.0, "optB88-vdW": 448.0, "RPBE": 323.0}, {"member": "Cu(hfac)(cod)", "note": "Perhaps lower in rev-vdW-DF2, r²SCAN+rVV10, optB88-vdW and RPBE. As the precursor lands, a ligand already lets go of much of its hold on the metal, so its binding includes that, and its first barriers aren't those of the whole molecule. Whether a search finds such a form is partly chance, and can make similar precursors' binding differ by over 2 eV. The precursor's carbon has no sink in the model's main runs, so any that stays shuts the face, and limits the growth by assumption. A lack of deposition by the precursor alone, or a window's upper end, is therefore no sign that it's stable. In the other limit, if its carbon can also become graphite with no barrier, which may be too easy, the precursor alone still stops up to 650 °C in rev-vdW-DF2. Other residues, or fragments that don't reach bare C, can still shut the face, so that is no sign of stability either. Near or below the simulated amounts of F*, DFT's layers rebuild the face or react, so their saturation is unsure, and a real face may go on reacting.", "rev-vdW-DF2": 323.0, "r²SCAN+rVV10": 323.0, "optB88-vdW": 323.0, "RPBE": 323.0}, {"member": "Cu(hfac)(vtms)", "note": "Perhaps lower in rev-vdW-DF2, r²SCAN+rVV10, optB88-vdW and RPBE. The precursor's carbon has no sink in the model's main runs, so any that stays shuts the face, and limits the growth by assumption. A lack of deposition by the precursor alone, or a window's upper end, is therefore no sign that it's stable. In the other limit, if its carbon can also become graphite with no barrier, which may be too easy, the precursor alone still stops up to 650 °C in rev-vdW-DF2. Other residues, or fragments that don't reach bare C, can still shut the face, so that is no sign of stability either. Near or below the simulated amounts of F*, DFT's layers rebuild the face or react, so their saturation is unsure, and a real face may go on reacting.", "rev-vdW-DF2": 323.0, "r²SCAN+rVV10": 323.0, "optB88-vdW": 323.0, "RPBE": 323.0}, {"member": "Cu(hfac)2", "note": "Perhaps lower in rev-vdW-DF2, r²SCAN+rVV10, optB88-vdW and RPBE. As the precursor lands, a ligand already lets go of much of its hold on the metal, so its binding includes that, and its first barriers aren't those of the whole molecule. Whether a search finds such a form is partly chance, and can make similar precursors' binding differ by over 2 eV. The precursor's carbon has no sink in the model's main runs, so any that stays shuts the face, and limits the growth by assumption. A lack of deposition by the precursor alone, or a window's upper end, is therefore no sign that it's stable. In the other limit, if its carbon can also become graphite with no barrier, which may be too easy, the precursor alone still stops up to 650 °C in rev-vdW-DF2. Other residues, or fragments that don't reach bare C, can still shut the face, so that is no sign of stability either. Near or below the simulated amounts of F*, DFT's layers rebuild the face or react, so their saturation is unsure, and a real face may go on reacting.", "rev-vdW-DF2": 323.0, "r²SCAN+rVV10": 323.0, "optB88-vdW": 323.0, "RPBE": 323.0}, {"member": "[Cu(Me-amd)]2", "note": "Perhaps lower in rev-vdW-DF2, r²SCAN+rVV10, optB88-vdW and RPBE. Any metal from the precursor by itself grows at this compound face's rates, though it would soon cover the face, so such growth may be false. As the precursor lands, a ligand already lets go of much of its hold on the metal, so its binding includes that, and its first barriers aren't those of the whole molecule. Whether a search finds such a form is partly chance, and can make similar precursors' binding differ by over 2 eV. The precursor's carbon has no sink in the model's main runs, so any that stays shuts the face, and limits the growth by assumption. A lack of deposition by the precursor alone, or a window's upper end, is therefore no sign that it's stable. In the other limit, if its carbon can also become graphite with no barrier, which may be too easy, the precursor alone first goes on depositing at 625 °C in rev-vdW-DF2. Only bare C atoms and chains become graphite, so any other fragments can jam the face, and delay that by over 100 K. Near or below the simulated amounts of Cu* and N*, DFT's layers rebuild the face or react, so their saturation is unsure, and a real face may go on reacting.", "rev-vdW-DF2": 323.0, "r²SCAN+rVV10": 323.0, "optB88-vdW": 323.0, "RPBE": 323.0}, {"member": "[Cu(iPr-amd)]2", "note": "Perhaps lower in rev-vdW-DF2, r²SCAN+rVV10, optB88-vdW and RPBE. As the precursor lands, a ligand already lets go of much of its hold on the metal, so its binding includes that, and its first barriers aren't those of the whole molecule. Whether a search finds such a form is partly chance, and can make similar precursors' binding differ by over 2 eV. The precursor's carbon has no sink in the model's main runs, so any that stays shuts the face, and limits the growth by assumption. A lack of deposition by the precursor alone, or a window's upper end, is therefore no sign that it's stable. In the other limit, if its carbon can also become graphite with no barrier, which may be too easy, the precursor alone still stops up to 650 °C in rev-vdW-DF2. Other residues, or fragments that don't reach bare C, can still shut the face, so that is no sign of stability either. Near or below the simulated amounts of N*, DFT's layers rebuild the face or react, so their saturation is unsure, and a real face may go on reacting.", "rev-vdW-DF2": 323.0, "r²SCAN+rVV10": 323.0, "optB88-vdW": 323.0, "RPBE": 323.0}], "agreement": {"margin": 25.0, "all methods but RPBE": {"on_each_member's_sign": {"agree": 9, "disagree": 0}, "on_each_pair's_order": {"agree": 14, "disagree": 0, "too_close_to_tell": 22}}, "all methods": {"on_each_member's_sign": {"agree": 9, "disagree": 0}, "on_each_pair's_order": {"agree": 7, "disagree": 0, "too_close_to_tell": 29}}, "r²SCAN+rVV10 against rev-vdW-DF2": {"on_each_member's_sign": {"agree": 9, "disagree": 0}, "on_each_pair's_order": {"agree": 14, "disagree": 0, "too_close_to_tell": 22}, "mean_difference": -5.56, "mean_absolute_difference_as_percent_of_the_mean_size": 1.6, "mean_absolute_difference_in_changes_between_members_as_percent_of_their_mean_size": 25.0}, "optB88-vdW against rev-vdW-DF2": {"on_each_member's_sign": {"agree": 9, "disagree": 0}, "on_each_pair's_order": {"agree": 14, "disagree": 0, "too_close_to_tell": 22}, "mean_difference": 2.78, "mean_absolute_difference_as_percent_of_the_mean_size": 0.8, "mean_absolute_difference_in_changes_between_members_as_percent_of_their_mean_size": 12.5}, "RPBE against rev-vdW-DF2": {"on_each_member's_sign": {"agree": 9, "disagree": 0}, "on_each_pair's_order": {"agree": 7, "disagree": 0, "too_close_to_tell": 29}, "mean_difference": -2.78, "mean_absolute_difference_as_percent_of_the_mean_size": 5.6, "mean_absolute_difference_in_changes_between_members_as_percent_of_their_mean_size": 87.5}}}, {"quantity": "the lowest temperature at which the precursor by itself goes on depositing if its carbon can also become graphite with no barrier, in K", "methods_and_checks": ["Our own mean-field simulations of thermal ALD on one face of the film, every 25 °C from 50 to 650 °C, with rate constants from plane-wave DFT: rev-vdW-DF2's structures and vibrations, and each functional's single points. Doses are 10 Pa of the precursor for 2 s and 100 Pa of each co-reactant for 10 s. optB88-vdW is close kin to rev-vdW-DF2, and RPBE has no dispersion, which can give a molecule a false barrier to landing. The model has only the film's own surface and buries free carbon only where a quantity says so, so it can miss the decomposition that ends a real window. It assumes that by-products never return, so that an uphill cycle can run, that a dose of Si or B limits itself, and that just one layer of a compound film can react in a cycle, and mixes freely. It also assumes that H and a co-reactant's own species don't crowd the precursor's, though in DFT's layers they do. Many windows rest on that, so a note gives rev-vdW-DF2's value with shared crowding where it differs. Each cycle has its own list of steps, whose choice can change a carbon-bearing precursor's growth hundreds of times, and decide whether there is any. A full layer can jam, since a step's products need their whole size in it, which can give a false lack of growth. Growth can be very sensitive to those sizes: making one residue 7% smaller cut one cycle's a hundredfold, and giving fragments that differ only in H their own sizes, in place of one, moved some onsets by over 200 K, in several functionals alike. Growth counts as the film's where it's near its composition, the precursor doesn't go on depositing with its residues, and no one foreign solid stays favoured, with over one atom a nm² of its foreign elements on the face, through all the doses (in unlimited growth, the precursor's) of the last cycle, or of most of the last ones where they swing. One usually is after some dose, so a real film may be impure. Growth doesn't count as self-limited where a longer dose of the precursor, or of a co-reactant with Al or Zn, was found to raise the deposit steeply, to several layers. All four functionals put every checked deposition from a halide, a carbonyl or RuO4 too far uphill, by about half of its enthalpy's mean size, so a lack of growth, or etching, may be false even where they agree. This model missed our pass mark against published processes (70% of each outcome right, and temperatures within 50 K, better than guessing their median and 75% in order). So did an earlier version, whose cases guided its changes. It ran at its own doses, on flat faces, and is fitted to no case, but wasn't built blind to any. Growth counted, self-limited or not, at any temperature that the paper tried, unless one foreign solid stayed favoured. The figures are rev-vdW-DF2's. Its new cases are too few for a pass. Of 6 processes that grew the metal, it grew it in 3, but all of those are just old cases with one more dose. In 6 that grew an oxide or a nitride, it grew no metal, but nothing else either. For 7 precursors, its temperatures of decomposition were a mean 219 K from the published ones (42% of the absolute temperature; +162 K with its sign), or 120 K (23%; +40 K) if their carbon can become graphite, against 85 K for guessing their median. Many of the published ones are only upper bounds, and one is disputed. On the old cases, which are no test of the changes, it grew the metal in 19 of the 24 that did (RPBE in 4, and rev-vdW-DF2 in 2 if every adsorbate crowds every other), and wrongly in 3 of the 11 that didn't. It was off by 78 K (16%; +58 K) in 18 lowest reported temperatures of growth, against 47 K for guessing, and by 267 K (50%; +255 K) in 8 of decomposition, or 126 K (24%; +37 K) with graphite, against 86 K. Temperatures outside 50 to 650 °C count as those ends, and without graphite 9 of the 15 precursors didn't decompose below 650 °C. Most of the processes that grew the metal burn the ligands of Ru, Rh or Ir, and none confirms the model's growth from a chloride, or of a silicide or an aluminide. The model also missed our pass mark on published processes for Co, Cu, Ni, Pt, W and four nitrides, with no silicide or aluminide among them. They were listed beforehand, but the model was then changed after runs on closely related cycles, and a few weren't calculated. In rev-vdW-DF2 it grew the metal in 13 of 15 that did (7 if every adsorbate crowds every other, and 4 in RPBE), though two of those were only a Cu precursor's own decomposition. The count stayed at 13 until more of nitrogen's steps were added, which made it 14, but that came after these results had been seen, so the gain is no test. It grew the metal in just 2 of 12 more that had been set aside as poorer tests. It grew a conducting nitride in 2 of 10 that did, and only from 450 °C. Of 28 that gave an oxide, another nitride or nothing, it wrongly grew the conductor in 11 (4 with that crowding), and nothing in 14. With O₂ or O₃ as the only co-reactant, all 12 processes of Co, Cu, Ni and W really gave oxides, but it gave the metal in 7. It was off by a mean 122 K (23% of the absolute temperature; +89 K with its sign) in 11 lowest reported temperatures of growth, most of all on the nitrides, against 79 K for guessing their median. In 11 temperatures of decomposition, many only bounds and none on Cu or Ni, it was off by 264 K (51%; +264 K), or 135 K (26%; +84 K) with graphite, against 66 K. Those figures count as 650 °C the 2 that didn't grow below that, and the 7 that didn't decompose (1 with graphite)."], "members": [{"member": "Cu(P(CH3)3)(acac)", "note": "No temperature can be given in rev-vdW-DF2, r²SCAN+rVV10, optB88-vdW and RPBE. As the precursor lands, a ligand already lets go of much of its hold on the metal, so its binding includes that, and its first barriers aren't those of the whole molecule. Whether a search finds such a form is partly chance, and can make similar precursors' binding differ by over 2 eV. The precursor's carbon has no sink in the model's main runs, so any that stays shuts the face, and limits the growth by assumption. A lack of deposition by the precursor alone, or a window's upper end, is therefore no sign that it's stable. In the other limit, if its carbon can also become graphite with no barrier, which may be too easy, the precursor alone still stops up to 650 °C in rev-vdW-DF2. Other residues, or fragments that don't reach bare C, can still shut the face, so that is no sign of stability either. Near or below the simulated amounts of O*, DFT's layers rebuild the face or react, so their saturation is unsure, and a real face may go on reacting."}, {"member": "Cu(P(CH3)3)Cp", "note": "With shared crowding, 573 K. As the precursor lands, a ligand already lets go of much of its hold on the metal, so its binding includes that, and its first barriers aren't those of the whole molecule. Whether a search finds such a form is partly chance, and can make similar precursors' binding differ by over 2 eV. The precursor's carbon has no sink in the model's main runs, so any that stays shuts the face, and limits the growth by assumption. A lack of deposition by the precursor alone, or a window's upper end, is therefore no sign that it's stable. In the other limit, if its carbon can also become graphite with no barrier, which may be too easy, the precursor alone first goes on depositing at 325 °C in rev-vdW-DF2. Only bare C atoms and chains become graphite, so any other fragments can jam the face, and delay that by over 100 K. Near or below the simulated amounts of Cu* and CH3*, DFT's layers rebuild the face or react, so their saturation is unsure, and a real face may go on reacting.", "rev-vdW-DF2": 598.0, "r²SCAN+rVV10": 623.0, "optB88-vdW": 598.0, "RPBE": 673.0}, {"member": "Cu(acac)2", "note": "No temperature can be given in rev-vdW-DF2, r²SCAN+rVV10, optB88-vdW and RPBE. As the precursor lands, a ligand already lets go of much of its hold on the metal, so its binding includes that, and its first barriers aren't those of the whole molecule. Whether a search finds such a form is partly chance, and can make similar precursors' binding differ by over 2 eV. The precursor's carbon has no sink in the model's main runs, so any that stays shuts the face, and limits the growth by assumption. A lack of deposition by the precursor alone, or a window's upper end, is therefore no sign that it's stable. In the other limit, if its carbon can also become graphite with no barrier, which may be too easy, the precursor alone still stops up to 650 °C in rev-vdW-DF2. Other residues, or fragments that don't reach bare C, can still shut the face, so that is no sign of stability either. Near or below the simulated amounts of O*, DFT's layers rebuild the face or react, so their saturation is unsure, and a real face may go on reacting."}, {"member": "Cu(dmap)2", "note": "No temperature can be given in rev-vdW-DF2, r²SCAN+rVV10, optB88-vdW and RPBE. As the precursor lands, a ligand already lets go of much of its hold on the metal, so its binding includes that, and its first barriers aren't those of the whole molecule. Whether a search finds such a form is partly chance, and can make similar precursors' binding differ by over 2 eV. The precursor's carbon has no sink in the model's main runs, so any that stays shuts the face, and limits the growth by assumption. A lack of deposition by the precursor alone, or a window's upper end, is therefore no sign that it's stable. In the other limit, if its carbon can also become graphite with no barrier, which may be too easy, the precursor alone still stops up to 650 °C in rev-vdW-DF2. Other residues, or fragments that don't reach bare C, can still shut the face, so that is no sign of stability either. Near or below the simulated amounts of Cu*, dmap* and O*, DFT's layers rebuild the face or react, so their saturation is unsure, and a real face may go on reacting."}, {"member": "Cu(hfac)(cod)", "note": "No temperature can be given in rev-vdW-DF2, r²SCAN+rVV10, optB88-vdW and RPBE. As the precursor lands, a ligand already lets go of much of its hold on the metal, so its binding includes that, and its first barriers aren't those of the whole molecule. Whether a search finds such a form is partly chance, and can make similar precursors' binding differ by over 2 eV. The precursor's carbon has no sink in the model's main runs, so any that stays shuts the face, and limits the growth by assumption. A lack of deposition by the precursor alone, or a window's upper end, is therefore no sign that it's stable. In the other limit, if its carbon can also become graphite with no barrier, which may be too easy, the precursor alone still stops up to 650 °C in rev-vdW-DF2. Other residues, or fragments that don't reach bare C, can still shut the face, so that is no sign of stability either. Near or below the simulated amounts of F*, DFT's layers rebuild the face or react, so their saturation is unsure, and a real face may go on reacting."}, {"member": "Cu(hfac)(vtms)", "note": "No temperature can be given in rev-vdW-DF2, r²SCAN+rVV10, optB88-vdW and RPBE. The precursor's carbon has no sink in the model's main runs, so any that stays shuts the face, and limits the growth by assumption. A lack of deposition by the precursor alone, or a window's upper end, is therefore no sign that it's stable. In the other limit, if its carbon can also become graphite with no barrier, which may be too easy, the precursor alone still stops up to 650 °C in rev-vdW-DF2. Other residues, or fragments that don't reach bare C, can still shut the face, so that is no sign of stability either. Near or below the simulated amounts of F*, DFT's layers rebuild the face or react, so their saturation is unsure, and a real face may go on reacting."}, {"member": "Cu(hfac)2", "note": "No temperature can be given in rev-vdW-DF2, r²SCAN+rVV10, optB88-vdW and RPBE. As the precursor lands, a ligand already lets go of much of its hold on the metal, so its binding includes that, and its first barriers aren't those of the whole molecule. Whether a search finds such a form is partly chance, and can make similar precursors' binding differ by over 2 eV. The precursor's carbon has no sink in the model's main runs, so any that stays shuts the face, and limits the growth by assumption. A lack of deposition by the precursor alone, or a window's upper end, is therefore no sign that it's stable. In the other limit, if its carbon can also become graphite with no barrier, which may be too easy, the precursor alone still stops up to 650 °C in rev-vdW-DF2. Other residues, or fragments that don't reach bare C, can still shut the face, so that is no sign of stability either. Near or below the simulated amounts of F*, DFT's layers rebuild the face or react, so their saturation is unsure, and a real face may go on reacting."}, {"member": "[Cu(Me-amd)]2", "note": "No temperature can be given in r²SCAN+rVV10, optB88-vdW and RPBE. With shared crowding, none. Any metal from the precursor by itself grows at this compound face's rates, though it would soon cover the face, so such growth may be false. As the precursor lands, a ligand already lets go of much of its hold on the metal, so its binding includes that, and its first barriers aren't those of the whole molecule. Whether a search finds such a form is partly chance, and can make similar precursors' binding differ by over 2 eV. The precursor's carbon has no sink in the model's main runs, so any that stays shuts the face, and limits the growth by assumption. A lack of deposition by the precursor alone, or a window's upper end, is therefore no sign that it's stable. In the other limit, if its carbon can also become graphite with no barrier, which may be too easy, the precursor alone first goes on depositing at 625 °C in rev-vdW-DF2. Only bare C atoms and chains become graphite, so any other fragments can jam the face, and delay that by over 100 K. Near or below the simulated amounts of Cu* and N*, DFT's layers rebuild the face or react, so their saturation is unsure, and a real face may go on reacting.", "rev-vdW-DF2": 898.0}, {"member": "[Cu(iPr-amd)]2", "note": "No temperature can be given in rev-vdW-DF2, r²SCAN+rVV10, optB88-vdW and RPBE. As the precursor lands, a ligand already lets go of much of its hold on the metal, so its binding includes that, and its first barriers aren't those of the whole molecule. Whether a search finds such a form is partly chance, and can make similar precursors' binding differ by over 2 eV. The precursor's carbon has no sink in the model's main runs, so any that stays shuts the face, and limits the growth by assumption. A lack of deposition by the precursor alone, or a window's upper end, is therefore no sign that it's stable. In the other limit, if its carbon can also become graphite with no barrier, which may be too easy, the precursor alone still stops up to 650 °C in rev-vdW-DF2. Other residues, or fragments that don't reach bare C, can still shut the face, so that is no sign of stability either. Near or below the simulated amounts of N*, DFT's layers rebuild the face or react, so their saturation is unsure, and a real face may go on reacting."}]}, {"quantity": "the width of the film's window of self-limited growth up to 400 °C, in K (25 for each temperature in it)", "methods_and_checks": ["Our own mean-field simulations of thermal ALD on one face of the film, every 25 °C from 50 to 650 °C, with rate constants from plane-wave DFT: rev-vdW-DF2's structures and vibrations, and each functional's single points. Doses are 10 Pa of the precursor for 2 s and 100 Pa of each co-reactant for 10 s. optB88-vdW is close kin to rev-vdW-DF2, and RPBE has no dispersion, which can give a molecule a false barrier to landing. The model has only the film's own surface and buries free carbon only where a quantity says so, so it can miss the decomposition that ends a real window. It assumes that by-products never return, so that an uphill cycle can run, that a dose of Si or B limits itself, and that just one layer of a compound film can react in a cycle, and mixes freely. It also assumes that H and a co-reactant's own species don't crowd the precursor's, though in DFT's layers they do. Many windows rest on that, so a note gives rev-vdW-DF2's value with shared crowding where it differs. Each cycle has its own list of steps, whose choice can change a carbon-bearing precursor's growth hundreds of times, and decide whether there is any. A full layer can jam, since a step's products need their whole size in it, which can give a false lack of growth. Growth can be very sensitive to those sizes: making one residue 7% smaller cut one cycle's a hundredfold, and giving fragments that differ only in H their own sizes, in place of one, moved some onsets by over 200 K, in several functionals alike. Growth counts as the film's where it's near its composition, the precursor doesn't go on depositing with its residues, and no one foreign solid stays favoured, with over one atom a nm² of its foreign elements on the face, through all the doses (in unlimited growth, the precursor's) of the last cycle, or of most of the last ones where they swing. One usually is after some dose, so a real film may be impure. Growth doesn't count as self-limited where a longer dose of the precursor, or of a co-reactant with Al or Zn, was found to raise the deposit steeply, to several layers. All four functionals put every checked deposition from a halide, a carbonyl or RuO4 too far uphill, by about half of its enthalpy's mean size, so a lack of growth, or etching, may be false even where they agree. This model missed our pass mark against published processes (70% of each outcome right, and temperatures within 50 K, better than guessing their median and 75% in order). So did an earlier version, whose cases guided its changes. It ran at its own doses, on flat faces, and is fitted to no case, but wasn't built blind to any. Growth counted, self-limited or not, at any temperature that the paper tried, unless one foreign solid stayed favoured. The figures are rev-vdW-DF2's. Its new cases are too few for a pass. Of 6 processes that grew the metal, it grew it in 3, but all of those are just old cases with one more dose. In 6 that grew an oxide or a nitride, it grew no metal, but nothing else either. For 7 precursors, its temperatures of decomposition were a mean 219 K from the published ones (42% of the absolute temperature; +162 K with its sign), or 120 K (23%; +40 K) if their carbon can become graphite, against 85 K for guessing their median. Many of the published ones are only upper bounds, and one is disputed. On the old cases, which are no test of the changes, it grew the metal in 19 of the 24 that did (RPBE in 4, and rev-vdW-DF2 in 2 if every adsorbate crowds every other), and wrongly in 3 of the 11 that didn't. It was off by 78 K (16%; +58 K) in 18 lowest reported temperatures of growth, against 47 K for guessing, and by 267 K (50%; +255 K) in 8 of decomposition, or 126 K (24%; +37 K) with graphite, against 86 K. Temperatures outside 50 to 650 °C count as those ends, and without graphite 9 of the 15 precursors didn't decompose below 650 °C. Most of the processes that grew the metal burn the ligands of Ru, Rh or Ir, and none confirms the model's growth from a chloride, or of a silicide or an aluminide. The model also missed our pass mark on published processes for Co, Cu, Ni, Pt, W and four nitrides, with no silicide or aluminide among them. They were listed beforehand, but the model was then changed after runs on closely related cycles, and a few weren't calculated. In rev-vdW-DF2 it grew the metal in 13 of 15 that did (7 if every adsorbate crowds every other, and 4 in RPBE), though two of those were only a Cu precursor's own decomposition. The count stayed at 13 until more of nitrogen's steps were added, which made it 14, but that came after these results had been seen, so the gain is no test. It grew the metal in just 2 of 12 more that had been set aside as poorer tests. It grew a conducting nitride in 2 of 10 that did, and only from 450 °C. Of 28 that gave an oxide, another nitride or nothing, it wrongly grew the conductor in 11 (4 with that crowding), and nothing in 14. With O₂ or O₃ as the only co-reactant, all 12 processes of Co, Cu, Ni and W really gave oxides, but it gave the metal in 7. It was off by a mean 122 K (23% of the absolute temperature; +89 K with its sign) in 11 lowest reported temperatures of growth, most of all on the nitrides, against 79 K for guessing their median. In 11 temperatures of decomposition, many only bounds and none on Cu or Ni, it was off by 264 K (51%; +264 K), or 135 K (26%; +84 K) with graphite, against 66 K. Those figures count as 650 °C the 2 that didn't grow below that, and the 7 that didn't decompose (1 with graphite)."], "members": [{"member": "Cu(P(CH3)3)(acac)", "note": "As the precursor lands, a ligand already lets go of much of its hold on the metal, so its binding includes that, and its first barriers aren't those of the whole molecule. Whether a search finds such a form is partly chance, and can make similar precursors' binding differ by over 2 eV. The precursor's carbon has no sink in the model's main runs, so any that stays shuts the face, and limits the growth by assumption. A lack of deposition by the precursor alone, or a window's upper end, is therefore no sign that it's stable. In the other limit, if its carbon can also become graphite with no barrier, which may be too easy, the precursor alone still stops up to 650 °C in rev-vdW-DF2. Other residues, or fragments that don't reach bare C, can still shut the face, so that is no sign of stability either. Near or below the simulated amounts of O*, DFT's layers rebuild the face or react, so their saturation is unsure, and a real face may go on reacting.", "rev-vdW-DF2": 0.0, "r²SCAN+rVV10": 0.0, "optB88-vdW": 0.0, "RPBE": 0.0}, {"member": "Cu(P(CH3)3)Cp", "note": "As the precursor lands, a ligand already lets go of much of its hold on the metal, so its binding includes that, and its first barriers aren't those of the whole molecule. Whether a search finds such a form is partly chance, and can make similar precursors' binding differ by over 2 eV. The precursor's carbon has no sink in the model's main runs, so any that stays shuts the face, and limits the growth by assumption. A lack of deposition by the precursor alone, or a window's upper end, is therefore no sign that it's stable. In the other limit, if its carbon can also become graphite with no barrier, which may be too easy, the precursor alone first goes on depositing at 325 °C in rev-vdW-DF2. Only bare C atoms and chains become graphite, so any other fragments can jam the face, and delay that by over 100 K. At 400 °C in optB88-vdW the cycles don't settle, but swing, and their mean is given. Such swings need the model's uniform layer, and may not be real. Near or below the simulated amounts of Cu* and CH3*, DFT's layers rebuild the face or react, so their saturation is unsure, and a real face may go on reacting.", "rev-vdW-DF2": 0.0, "r²SCAN+rVV10": 0.0, "optB88-vdW": 0.0, "RPBE": 0.0}, {"member": "Cu(acac)2", "note": "As the precursor lands, a ligand already lets go of much of its hold on the metal, so its binding includes that, and its first barriers aren't those of the whole molecule. Whether a search finds such a form is partly chance, and can make similar precursors' binding differ by over 2 eV. The precursor's carbon has no sink in the model's main runs, so any that stays shuts the face, and limits the growth by assumption. A lack of deposition by the precursor alone, or a window's upper end, is therefore no sign that it's stable. In the other limit, if its carbon can also become graphite with no barrier, which may be too easy, the precursor alone still stops up to 650 °C in rev-vdW-DF2. Other residues, or fragments that don't reach bare C, can still shut the face, so that is no sign of stability either. Near or below the simulated amounts of O*, DFT's layers rebuild the face or react, so their saturation is unsure, and a real face may go on reacting.", "rev-vdW-DF2": 0.0, "r²SCAN+rVV10": 0.0, "optB88-vdW": 0.0, "RPBE": 0.0}, {"member": "Cu(dmap)2", "note": "As the precursor lands, a ligand already lets go of much of its hold on the metal, so its binding includes that, and its first barriers aren't those of the whole molecule. Whether a search finds such a form is partly chance, and can make similar precursors' binding differ by over 2 eV. The precursor's carbon has no sink in the model's main runs, so any that stays shuts the face, and limits the growth by assumption. A lack of deposition by the precursor alone, or a window's upper end, is therefore no sign that it's stable. In the other limit, if its carbon can also become graphite with no barrier, which may be too easy, the precursor alone still stops up to 650 °C in rev-vdW-DF2. Other residues, or fragments that don't reach bare C, can still shut the face, so that is no sign of stability either. Near or below the simulated amounts of Cu*, dmap* and O*, DFT's layers rebuild the face or react, so their saturation is unsure, and a real face may go on reacting.", "rev-vdW-DF2": 0.0, "r²SCAN+rVV10": 0.0, "optB88-vdW": 0.0, "RPBE": 0.0}, {"member": "Cu(hfac)(cod)", "note": "As the precursor lands, a ligand already lets go of much of its hold on the metal, so its binding includes that, and its first barriers aren't those of the whole molecule. Whether a search finds such a form is partly chance, and can make similar precursors' binding differ by over 2 eV. The precursor's carbon has no sink in the model's main runs, so any that stays shuts the face, and limits the growth by assumption. A lack of deposition by the precursor alone, or a window's upper end, is therefore no sign that it's stable. In the other limit, if its carbon can also become graphite with no barrier, which may be too easy, the precursor alone still stops up to 650 °C in rev-vdW-DF2. Other residues, or fragments that don't reach bare C, can still shut the face, so that is no sign of stability either. Near or below the simulated amounts of F*, DFT's layers rebuild the face or react, so their saturation is unsure, and a real face may go on reacting.", "rev-vdW-DF2": 0.0, "r²SCAN+rVV10": 0.0, "optB88-vdW": 0.0, "RPBE": 0.0}, {"member": "Cu(hfac)(vtms)", "note": "The precursor's carbon has no sink in the model's main runs, so any that stays shuts the face, and limits the growth by assumption. A lack of deposition by the precursor alone, or a window's upper end, is therefore no sign that it's stable. In the other limit, if its carbon can also become graphite with no barrier, which may be too easy, the precursor alone still stops up to 650 °C in rev-vdW-DF2. Other residues, or fragments that don't reach bare C, can still shut the face, so that is no sign of stability either. Near or below the simulated amounts of F*, DFT's layers rebuild the face or react, so their saturation is unsure, and a real face may go on reacting.", "rev-vdW-DF2": 0.0, "r²SCAN+rVV10": 0.0, "optB88-vdW": 0.0, "RPBE": 0.0}, {"member": "Cu(hfac)2", "note": "As the precursor lands, a ligand already lets go of much of its hold on the metal, so its binding includes that, and its first barriers aren't those of the whole molecule. Whether a search finds such a form is partly chance, and can make similar precursors' binding differ by over 2 eV. The precursor's carbon has no sink in the model's main runs, so any that stays shuts the face, and limits the growth by assumption. A lack of deposition by the precursor alone, or a window's upper end, is therefore no sign that it's stable. In the other limit, if its carbon can also become graphite with no barrier, which may be too easy, the precursor alone still stops up to 650 °C in rev-vdW-DF2. Other residues, or fragments that don't reach bare C, can still shut the face, so that is no sign of stability either. Near or below the simulated amounts of F*, DFT's layers rebuild the face or react, so their saturation is unsure, and a real face may go on reacting.", "rev-vdW-DF2": 0.0, "r²SCAN+rVV10": 0.0, "optB88-vdW": 0.0, "RPBE": 0.0}, {"member": "[Cu(Me-amd)]2", "note": "Any metal from the precursor by itself grows at this compound face's rates, though it would soon cover the face, so such growth may be false. As the precursor lands, a ligand already lets go of much of its hold on the metal, so its binding includes that, and its first barriers aren't those of the whole molecule. Whether a search finds such a form is partly chance, and can make similar precursors' binding differ by over 2 eV. The precursor's carbon has no sink in the model's main runs, so any that stays shuts the face, and limits the growth by assumption. A lack of deposition by the precursor alone, or a window's upper end, is therefore no sign that it's stable. In the other limit, if its carbon can also become graphite with no barrier, which may be too easy, the precursor alone first goes on depositing at 625 °C in rev-vdW-DF2. Only bare C atoms and chains become graphite, so any other fragments can jam the face, and delay that by over 100 K. Near or below the simulated amounts of Cu* and N*, DFT's layers rebuild the face or react, so their saturation is unsure, and a real face may go on reacting.", "rev-vdW-DF2": 0.0, "r²SCAN+rVV10": 0.0, "optB88-vdW": 0.0, "RPBE": 0.0}, {"member": "[Cu(iPr-amd)]2", "note": "As the precursor lands, a ligand already lets go of much of its hold on the metal, so its binding includes that, and its first barriers aren't those of the whole molecule. Whether a search finds such a form is partly chance, and can make similar precursors' binding differ by over 2 eV. The precursor's carbon has no sink in the model's main runs, so any that stays shuts the face, and limits the growth by assumption. A lack of deposition by the precursor alone, or a window's upper end, is therefore no sign that it's stable. In the other limit, if its carbon can also become graphite with no barrier, which may be too easy, the precursor alone still stops up to 650 °C in rev-vdW-DF2. Other residues, or fragments that don't reach bare C, can still shut the face, so that is no sign of stability either. Near or below the simulated amounts of N*, DFT's layers rebuild the face or react, so their saturation is unsure, and a real face may go on reacting.", "rev-vdW-DF2": 0.0, "r²SCAN+rVV10": 0.0, "optB88-vdW": 0.0, "RPBE": 0.0}, {"member": "[CuCl]3", "note": "For this halide the functionals may err downhill. rev-vdW-DF2's enthalpy of 1/4 [CuCl]4(g) → Cu(s) + 1/2 Cl2(g) at 25 °C is 0.72 eV, 28% under ωB97M-V's 1.00 (which uses the metal's measured sublimation), and optB88-vdW's is near it. So their growth, above all by the precursor alone, may be false or begin too cold. Any metal from the precursor by itself grows at this compound face's rates, though it would soon cover the face, so such growth may be false. In rev-vdW-DF2 CuCl's dose is over 10,000 times its vapour pressure at 50 °C, so it would probably just condense there. The model doesn't let it, so any growth there may be false. In rev-vdW-DF2 at 300 to 400 °C a dose converts or removes nearly all of the main solid in the one layer within reach, so with a deeper reach it might go on. Near or below the simulated amounts of Cu*, CH3*, CH* and Cl*, DFT's layers rebuild the face or react, so their saturation is unsure, and a real face may go on reacting.", "rev-vdW-DF2": 0.0, "r²SCAN+rVV10": 0.0, "optB88-vdW": 0.0, "RPBE": 0.0}, {"member": "[CuI]3", "note": "For this halide the functionals may err downhill. rev-vdW-DF2's enthalpy of 1/4 [CuI]4(g) → Cu(s) + 1/2 I2(g) at 25 °C is 0.16 eV, 62% under ωB97M-V's 0.42 (which uses the metal's measured sublimation), and optB88-vdW's is near it. So their growth, above all by the precursor alone, may be false or begin too cold. Any metal from the precursor by itself grows at this compound face's rates, though it would soon cover the face, so such growth may be false. In rev-vdW-DF2 CuI's dose is over 10,000 times its vapour pressure at 50 to 175 °C, so it would probably just condense there. The model doesn't let it, so any growth there may be false. Growth counts as self-limited at 225 to 300 °C in r²SCAN+rVV10, though it's unlimited at a lower temperature. Only thresholds tell the two apart, so it may still rise in step with the dose. Near or below the simulated amounts of Cu*, CH3* and CH*, DFT's layers rebuild the face or react, so their saturation is unsure, and a real face may go on reacting.", "rev-vdW-DF2": 0.0, "r²SCAN+rVV10": 0.0, "optB88-vdW": 0.0, "RPBE": 0.0}], "agreement": {"margin": 25.0, "all methods but RPBE": {"on_each_member's_sign": {"agree": 0, "disagree": 0, "too_close_to_tell": 11}, "on_each_pair's_order": {"agree": 0, "disagree": 0, "too_close_to_tell": 55}}, "all methods": {"on_each_member's_sign": {"agree": 0, "disagree": 0, "too_close_to_tell": 11}, "on_each_pair's_order": {"agree": 0, "disagree": 0, "too_close_to_tell": 55}}, "r²SCAN+rVV10 against rev-vdW-DF2": {"on_each_member's_sign": {"agree": 0, "disagree": 0, "too_close_to_tell": 11}, "on_each_pair's_order": {"agree": 0, "disagree": 0, "too_close_to_tell": 55}, "mean_difference": 0.0, "mean_absolute_difference_as_percent_of_the_mean_size": null, "mean_absolute_difference_in_changes_between_members_as_percent_of_their_mean_size": null}, "optB88-vdW against rev-vdW-DF2": {"on_each_member's_sign": {"agree": 0, "disagree": 0, "too_close_to_tell": 11}, "on_each_pair's_order": {"agree": 0, "disagree": 0, "too_close_to_tell": 55}, "mean_difference": 0.0, "mean_absolute_difference_as_percent_of_the_mean_size": null, "mean_absolute_difference_in_changes_between_members_as_percent_of_their_mean_size": null}, "RPBE against rev-vdW-DF2": {"on_each_member's_sign": {"agree": 0, "disagree": 0, "too_close_to_tell": 11}, "on_each_pair's_order": {"agree": 0, "disagree": 0, "too_close_to_tell": 55}, "mean_difference": 0.0, "mean_absolute_difference_as_percent_of_the_mean_size": null, "mean_absolute_difference_in_changes_between_members_as_percent_of_their_mean_size": null}}}]}